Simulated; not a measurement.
{"series": "Reactions with CH3OH in the gas: addition, by its H–CH3O, at a precursor's O", "what_changes": "the precursor, which may be a fragment of one or the product of its earlier exchanges, and may never have been made", "about": "These values are gathered from the members' own records, and the series may have further members that aren't given here. A pair of members is compared in the methods that have both. The methods disagree on it if two put it in opposite orders, each by more than any stated margin, and it's otherwise too close to tell if one is within that margin. Signs are counted likewise. A percentage is null where the mean size is within the margin. Agreement between methods doesn't show that they're right.", "quantities": [{"quantity": "the reaction's enthalpy at 298 K, in kJ/mol", "methods_and_checks": ["Single points in def2-TZVPD in PySCF, on ωB97X-D3(BJ) structures (or in a few cases ωB97X-V's) that the learned potential OrbMol-v2 proposed, with harmonic thermal terms. Each is one reaction of free molecules in the gas, which was listed by rule, and the pair may react faster in another way. Against measurements on small molecules, ωB97M-V missed three of our five marks. Its reaction enthalpies are off by 7 kJ/mol on average (8%) in 27 cases with no transition metal, which passed, and by 20 (24%) in 14 with one, which missed. Its 16 rates of abstraction are off threefold on average, which passed. Its 12 other rates are off twentyfold, and their changes between like cases by 106%, which missed. The worst are its only two of transition metals: Ti(NMe2)4 with NH3 is ten million times too slow, for no known reason, and Fe(CO)4 with H2, which changes spin, 20,000 times too fast. Its 20 activation energies are off by 7 kJ/mol (42%), which missed. In that order CCSD(T), which lacks that Ti case, is off by 6%, 16%, elevenfold, eightfold and 21%. Four more cases have no calculated rate. Nearly all the rates are of silanes and germanes, and none is of Mo, W, Ru, Rh or Ir, nor of an exchange between centres, a silylation, an addition to an oxo or a transfer of O."], "members": [{"member": "CrO2Cl2 + CH3OH → CrO(CH3O)(OH)Cl2", "note": "Its own record has doubts.", "ωB97M-V": 51.7, "PW6B95-D3(BJ)": 45.3, "PBE0-D3(BJ)": 43.1, "r²SCAN-D4": 24.1}, {"member": "MoO2(acac)2 + CH3OH → MoO(CH3O)(acac)2(OH) (acac is acetylacetonate, C5H7O2)", "note": "Its own record has doubts.", "ωB97M-V": 14.4, "PW6B95-D3(BJ)": 11.7, "PBE0-D3(BJ)": 4.8, "r²SCAN-D4": -5.9}, {"member": "MoO2Br2 + CH3OH → MoO(CH3O)(OH)Br2", "note": "Its own record has doubts.", "ωB97M-V": -28.7, "PW6B95-D3(BJ)": -29.5, "PBE0-D3(BJ)": -32.8, "r²SCAN-D4": -42.7}, {"member": "MoO2Cl2 + CH3OH → MoO(CH3O)(OH)Cl2", "note": "Its own record has doubts.", "ωB97M-V": -25.7, "PW6B95-D3(BJ)": -27.6, "PBE0-D3(BJ)": -30.5, "r²SCAN-D4": -42.1}, {"member": "MoO2F2 + CH3OH → MoO(CH3O)(OH)F2", "note": "Its own record has doubts.", "ωB97M-V": -45.4, "PW6B95-D3(BJ)": -46.7, "PBE0-D3(BJ)": -48.7, "r²SCAN-D4": -63.1}, {"member": "MoO2I2 + CH3OH → MoO(CH3O)(OH)I2", "note": "Its own record has doubts.", "ωB97M-V": -32.9, "PW6B95-D3(BJ)": -32.4, "PBE0-D3(BJ)": -35.7, "r²SCAN-D4": -43.0}, {"member": "MoOCl3 + CH3OH → Mo(CH3O)(OH)Cl3", "note": "Its own record has doubts.", "ωB97M-V": -29.2, "PW6B95-D3(BJ)": -32.0, "PBE0-D3(BJ)": -34.9, "r²SCAN-D4": -44.7}, {"member": "MoOCl4 + CH3OH → Mo(CH3O)(OH)Cl4", "note": "Its own record has doubts.", "ωB97M-V": 18.7, "PW6B95-D3(BJ)": 5.6, "PBE0-D3(BJ)": 4.3, "r²SCAN-D4": -15.5}, {"member": "MoOF4 + CH3OH → Mo(CH3O)(OH)F4", "note": "Its own record has doubts.", "ωB97M-V": 6.6, "PW6B95-D3(BJ)": -2.9, "PBE0-D3(BJ)": -3.1, "r²SCAN-D4": -24.8}, {"member": "OsO4 + CH3OH → OsO3(CH3O)(OH)", "note": "Its own record has doubts.", "ωB97M-V": 62.1, "PW6B95-D3(BJ)": 59.5, "PBE0-D3(BJ)": 57.7, "r²SCAN-D4": 44.0}, {"member": "RuO4 + CH3OH → RuO3(CH3O)(OH)", "note": "Its own record has doubts.", "ωB97M-V": 91.7, "PW6B95-D3(BJ)": 83.4, "PBE0-D3(BJ)": 82.8, "r²SCAN-D4": 61.8}, {"member": "RuOF4 + CH3OH → Ru(CH3O)(OH)F4 (Ru(CH3O)(OH)F4 as a triplet)", "note": "Its own record has doubts.", "ωB97M-V": -21.9, "PW6B95-D3(BJ)": -24.5, "PBE0-D3(BJ)": -32.9, "r²SCAN-D4": -53.0}, {"member": "VOCl3 + CH3OH → V(CH3O)(OH)Cl3", "note": "Its own record has doubts.", "ωB97M-V": 45.8, "PW6B95-D3(BJ)": 34.1, "PBE0-D3(BJ)": 32.1, "r²SCAN-D4": 13.7}, {"member": "WO2Cl2 + CH3OH → WO(CH3O)(OH)Cl2", "note": "Its own record has doubts.", "ωB97M-V": -69.1, "PW6B95-D3(BJ)": -67.9, "PBE0-D3(BJ)": -69.9, "r²SCAN-D4": -76.8}, {"member": "WOCl4 + CH3OH → W(CH3O)(OH)Cl4", "note": "Its own record has doubts.", "ωB97M-V": -30.1, "PW6B95-D3(BJ)": -37.0, "PBE0-D3(BJ)": -37.6, "r²SCAN-D4": -50.9}, {"member": "WOF4 + CH3OH → W(CH3O)(OH)F4", "note": "Its own record has doubts.", "ωB97M-V": -53.0, "PW6B95-D3(BJ)": -56.7, "PBE0-D3(BJ)": -55.7, "r²SCAN-D4": -67.5}], "agreement": {"margin": 4.0, "all methods": {"on_each_member's_sign": {"agree": 13, "disagree": 3}, "on_each_pair's_order": {"agree": 105, "disagree": 4, "too_close_to_tell": 11}}, "PW6B95-D3(BJ) against ωB97M-V": {"on_each_member's_sign": {"agree": 15, "disagree": 0, "too_close_to_tell": 1}, "on_each_pair's_order": {"agree": 110, "disagree": 1, "too_close_to_tell": 9}, "mean_difference": -4.54, "mean_absolute_difference_as_percent_of_the_mean_size": 12.1, "mean_absolute_difference_in_changes_between_members_as_percent_of_their_mean_size": 9.3}, "PBE0-D3(BJ) against ωB97M-V": {"on_each_member's_sign": {"agree": 15, "disagree": 0, "too_close_to_tell": 1}, "on_each_pair's_order": {"agree": 107, "disagree": 0, "too_close_to_tell": 13}, "mean_difference": -7.0, "mean_absolute_difference_as_percent_of_the_mean_size": 17.9, "mean_absolute_difference_in_changes_between_members_as_percent_of_their_mean_size": 9.0}, "r²SCAN-D4 against ωB97M-V": {"on_each_member's_sign": {"agree": 13, "disagree": 3}, "on_each_pair's_order": {"agree": 105, "disagree": 4, "too_close_to_tell": 11}, "mean_difference": -21.3, "mean_absolute_difference_as_percent_of_the_mean_size": 54.4, "mean_absolute_difference_in_changes_between_members_as_percent_of_their_mean_size": 18.8}}}, {"quantity": "the enthalpy of the fastest path's highest saddle over the free reactants at 298 K, in kJ/mol", "methods_and_checks": ["Single points in def2-TZVPD in PySCF, on ωB97X-D3(BJ) structures (or in a few cases ωB97X-V's) that the learned potential OrbMol-v2 proposed, with harmonic thermal terms. Each is one reaction of free molecules in the gas, which was listed by rule, and the pair may react faster in another way. Against measurements on small molecules, ωB97M-V missed three of our five marks. Its reaction enthalpies are off by 7 kJ/mol on average (8%) in 27 cases with no transition metal, which passed, and by 20 (24%) in 14 with one, which missed. Its 16 rates of abstraction are off threefold on average, which passed. Its 12 other rates are off twentyfold, and their changes between like cases by 106%, which missed. The worst are its only two of transition metals: Ti(NMe2)4 with NH3 is ten million times too slow, for no known reason, and Fe(CO)4 with H2, which changes spin, 20,000 times too fast. Its 20 activation energies are off by 7 kJ/mol (42%), which missed. In that order CCSD(T), which lacks that Ti case, is off by 6%, 16%, elevenfold, eightfold and 21%. Four more cases have no calculated rate. Nearly all the rates are of silanes and germanes, and none is of Mo, W, Ru, Rh or Ir, nor of an exchange between centres, a silylation, an addition to an oxo or a transfer of O."], "members": [{"member": "CrO2Cl2 + CH3OH → CrO(CH3O)(OH)Cl2", "note": "Its own record has doubts.", "ωB97M-V": 134.1, "PW6B95-D3(BJ)": 123.1, "PBE0-D3(BJ)": 118.0, "r²SCAN-D4": 95.6}, {"member": "MoO2(acac)2 + CH3OH → MoO(CH3O)(acac)2(OH) (acac is acetylacetonate, C5H7O2)", "note": "Its own record has doubts.", "ωB97M-V": 94.1, "PW6B95-D3(BJ)": 95.4, "PBE0-D3(BJ)": 89.5, "r²SCAN-D4": 65.3}, {"member": "MoO2Br2 + CH3OH → MoO(CH3O)(OH)Br2", "note": "Its own record has doubts.", "ωB97M-V": 68.9, "PW6B95-D3(BJ)": 64.3, "PBE0-D3(BJ)": 58.5, "r²SCAN-D4": 46.9}, {"member": "MoO2Cl2 + CH3OH → MoO(CH3O)(OH)Cl2", "note": "Its own record has doubts.", "ωB97M-V": 66.1, "PW6B95-D3(BJ)": 62.3, "PBE0-D3(BJ)": 56.2, "r²SCAN-D4": 43.4}, {"member": "MoO2F2 + CH3OH → MoO(CH3O)(OH)F2", "note": "Its own record has doubts.", "ωB97M-V": 45.6, "PW6B95-D3(BJ)": 44.6, "PBE0-D3(BJ)": 38.1, "r²SCAN-D4": 23.0}, {"member": "MoO2I2 + CH3OH → MoO(CH3O)(OH)I2", "note": "Its own record has doubts.", "ωB97M-V": 70.3, "PW6B95-D3(BJ)": 65.0, "PBE0-D3(BJ)": 59.8, "r²SCAN-D4": 50.4}, {"member": "MoOCl3 + CH3OH → Mo(CH3O)(OH)Cl3", "note": "Its own record has doubts.", "ωB97M-V": 67.4, "PW6B95-D3(BJ)": 62.6, "PBE0-D3(BJ)": 55.6, "r²SCAN-D4": 42.3}, {"member": "MoOCl4 + CH3OH → Mo(CH3O)(OH)Cl4", "note": "Its own record has doubts.", "ωB97M-V": 96.3, "PW6B95-D3(BJ)": 84.4, "PBE0-D3(BJ)": 80.3, "r²SCAN-D4": 59.7}, {"member": "MoOF4 + CH3OH → Mo(CH3O)(OH)F4", "note": "Its own record has doubts.", "ωB97M-V": 85.1, "PW6B95-D3(BJ)": 78.0, "PBE0-D3(BJ)": 72.6, "r²SCAN-D4": 51.8}, {"member": "OsO4 + CH3OH → OsO3(CH3O)(OH)", "note": "Its own record has doubts.", "ωB97M-V": 99.3, "PW6B95-D3(BJ)": 97.5, "PBE0-D3(BJ)": 90.8, "r²SCAN-D4": 77.1}, {"member": "RuO4 + CH3OH → RuO3(CH3O)(OH)", "note": "Its own record has doubts.", "ωB97M-V": 116.1, "PW6B95-D3(BJ)": 111.2, "PBE0-D3(BJ)": 105.2, "r²SCAN-D4": 86.3}, {"member": "RuOF4 + CH3OH → Ru(CH3O)(OH)F4 (Ru(CH3O)(OH)F4 as a triplet)", "note": "Its own record has doubts.", "ωB97M-V": 88.0, "PW6B95-D3(BJ)": 86.1, "PBE0-D3(BJ)": 69.0, "r²SCAN-D4": 48.3}, {"member": "VOCl3 + CH3OH → V(CH3O)(OH)Cl3", "note": "Its own record has doubts.", "ωB97M-V": 126.7, "PW6B95-D3(BJ)": 112.6, "PBE0-D3(BJ)": 106.7, "r²SCAN-D4": 84.8}, {"member": "WO2Cl2 + CH3OH → WO(CH3O)(OH)Cl2", "note": "Its own record has doubts.", "ωB97M-V": 36.3, "PW6B95-D3(BJ)": 35.8, "PBE0-D3(BJ)": 29.9, "r²SCAN-D4": 21.0}, {"member": "WOCl4 + CH3OH → W(CH3O)(OH)Cl4", "note": "Its own record has doubts.", "ωB97M-V": 65.7, "PW6B95-D3(BJ)": 59.7, "PBE0-D3(BJ)": 55.2, "r²SCAN-D4": 40.3}, {"member": "WOF4 + CH3OH → W(CH3O)(OH)F4", "note": "Its own record has doubts.", "ωB97M-V": 46.6, "PW6B95-D3(BJ)": 44.2, "PBE0-D3(BJ)": 39.5, "r²SCAN-D4": 25.8}], "agreement": {"margin": 4.0, "all methods": {"on_each_member's_sign": {"agree": 16, "disagree": 0}, "on_each_pair's_order": {"agree": 100, "disagree": 0, "too_close_to_tell": 20}}, "PW6B95-D3(BJ) against ωB97M-V": {"on_each_member's_sign": {"agree": 16, "disagree": 0}, "on_each_pair's_order": {"agree": 104, "disagree": 0, "too_close_to_tell": 16}, "mean_difference": -4.99, "mean_absolute_difference_as_percent_of_the_mean_size": 6.3, "mean_absolute_difference_in_changes_between_members_as_percent_of_their_mean_size": 14.6}, "PBE0-D3(BJ) against ωB97M-V": {"on_each_member's_sign": {"agree": 16, "disagree": 0}, "on_each_pair's_order": {"agree": 105, "disagree": 0, "too_close_to_tell": 15}, "mean_difference": -11.4, "mean_absolute_difference_as_percent_of_the_mean_size": 13.9, "mean_absolute_difference_in_changes_between_members_as_percent_of_their_mean_size": 15.2}, "r²SCAN-D4 against ωB97M-V": {"on_each_member's_sign": {"agree": 16, "disagree": 0}, "on_each_pair's_order": {"agree": 103, "disagree": 0, "too_close_to_tell": 17}, "mean_difference": -27.8, "mean_absolute_difference_as_percent_of_the_mean_size": 34.0, "mean_absolute_difference_in_changes_between_members_as_percent_of_their_mean_size": 27.8}}}]}